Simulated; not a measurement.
{"material": "Pnma YScO₃(100) on P4₁2₁2 MgAs₄(100)", "family": "junctions of semiconductors and insulators", "design": {"substrate": "MgAs4", "film": "YScO3", "fit": 1}, "method": "One abrupt interface between two stoichiometric slabs in vacuum, at 0 K, with the film strained to the substrate. Indices are on the axes of each space group's standard setting. Each crystal was relaxed beforehand in r²SCAN+rVV10 in VASP. The learned potential PET-MAD ranked its faces and endings, and with D3 chose the arrangement, and but for magnetic metals and some other magnets set the film's thinning and inner displacements and each slab's far face, which DFT holds as they are. r²SCAN+rVV10 in our DFT code (PAW, 480 eV, dipole correction) relaxed up to 6 Å on each side of the interface, and the same atoms of each slab alone, for up to three pairs of endings. The values are those of the pair with the highest work of separation less the cost of its two cuts, which is the potential's less what the bare slabs gain in DFT. Band edges are those of the unstrained bulk crystals in HSE06, plus any spin–orbit shift from r²SCAN in VASP, lined up by the atoms' potentials in each slab's middle, and followed to the interface along any field there.", "check_against_measurements": {"summary": "The valence offsets were compared with published measurements on 103 pairs, whatever face was measured, and the conduction offsets on 40, many of them derived from measured gaps. They were 0.91 and 0.93 eV off (root mean square). Half of the valence offsets were within 0.38 eV, but 19 missed by over 1 eV, and the worst by 3.9 eV. Sorted afterwards, those with a face that is said to be made neutral by a partly filled plane, or with a warning of a field, did no better than predicting no change, and those with a gap of over 6 eV were about 1.2 eV off. The work and the dipole are unchecked. About a fifth of the library was added after this comparison: most of its magnets, ordered alloys and semimetals, every crystal of over 24 atoms, and those with Pr, Nd or a noble gas.", "properties": {"valence offset": {"bar": "missed, with a mean error in a change of 0.92 eV, against a bar of 0.35 and 1.76 for predicting no change", "least_change_taken_as_resolved": "0.95 eV"}, "conduction offset": {"bar": "missed, with a mean error in a change of 0.70 eV, against a bar of 0.35 and 1.42 for predicting no change", "least_change_taken_as_resolved": "0.95 eV"}}}, "warnings": ["Nothing tests how far the two crystals would react in time, or whether this interface could be grown. Other faces, endings or oxygen contents can give very different values."], "caution": "Some of these results are doubtful; see the notes after them.", "substrate": {"formula": "MgAs4", "space_group": "P4_12_12", "lattice_lengths_A": [5.401, 5.401, 15.846], "face": "(100)", "cells_in_the_ending": 1, "outer_planes_before_relaxing": "Mg, As at 1.1 Å, As at 1.5 Å, As at 2.0 Å (the cut goes through a plane of As₂, and leaves it partly filled, with As)", "on_the_relaxed_bare_face": "each element's outermost atom lies at a depth of 0.0 Å for As and 0.1 Å for Mg", "hse06_gap_eV": 1.4, "r2scan_rvv10_gap_without_spin_orbit_coupling_eV": 1.08, "spin_orbit_coupling_included": true, "bare_ionisation_energy_eV": 5.11, "bare_electron_affinity_eV": 3.71}, "film": {"formula": "YScO3", "space_group": "Pnma", "lattice_lengths_A": [5.715, 7.888, 5.417], "face": "(100)", "cells_in_the_ending": 1, "outer_planes_before_relaxing": "O₂, YO at 0.8 Å, Sc₂ at 1.1 Å, YO at 1.4 Å", "on_the_relaxed_bare_face": "each element's outermost atom lies at a depth of 0.0 Å for O, 0.7 Å for Y and 0.9 Å for Sc", "note": "The lattice lengths are the unstrained crystal's, and the bare levels the strained film's.", "hse06_gap_eV": 6.3, "r2scan_rvv10_gap_without_spin_orbit_coupling_eV": 5.03, "spin_orbit_coupling_included": true, "bare_ionisation_energy_eV": 7.08, "bare_electron_affinity_eV": 0.78}, "fit": "2 cells of YScO₃(100) on 1 of MgAs₄(100), with [001] along [010], in 85.6 Å² and 230 atoms; the film is strained by +0.4% and −0.3% in the plane and +0.0% along its normal", "values": {"valence_offset_eV": -2.35, "conduction_offset_eV": 2.55, "work_of_separation_J_per_m2": 0.81, "shortest_distance_across_A": 2.06, "interface_dipole_eV": -0.38, "alignment": "straddling (type I), with the lower conduction edge in MgAs₄ and the higher valence edge in MgAs₄"}, "standard_errors": {"valence_offset_eV": 0.03, "conduction_offset_eV": 0.03, "interface_dipole_eV": 0.1}, "definitions": {"valence_offset_eV": "The film's valence edge less the substrate's.", "conduction_offset_eV": "The film's conduction edge less the substrate's.", "work_of_separation_J_per_m2": "The energy to part the interface into two relaxed slabs, with the film still strained.", "shortest_distance_across_A": "The shortest distance between an atom of the substrate and one of the film.", "interface_dipole_eV": "How far joining raises the film's levels against the substrate's, from where a common vacuum level puts them.", "standard_errors": "Rough allowances for tied endings, a field in a slab, charge in r²SCAN's bands or a semimetal's gap on the k-mesh. They aren't statistical, and leave out the method's own error."}, "search": ["the learned potential PET-MAD, with D3's dispersion, relaxed 32 placings of 2 pairs of endings, and has a work of separation of 0.87 J/m² for this one", "MgAs₄ ends, before relaxing and in one cell of its face, in Mg, As at 1.1 Å, As at 1.5 Å, As at 2.0 Å (the cut goes through a plane of As₂, and leaves it partly filled, with As)", "YScO₃ ends, before relaxing and in one cell of its face, in O₂, YO at 0.8 Å, Sc₂ at 1.1 Å, YO at 1.4 Å"], "other_endings": ["in the same DFT with MgAs₄ ending in Mg, As at 0.9 Å, As₂ at 1.5 Å, As at 2.0 Å (the cut goes through a plane of As₃, and leaves it partly filled, with As), which ranks 0.05 J/m² behind: valence offset −2.42 eV, conduction offset +2.48 eV, dipole −0.18 eV and work of separation 0.80 J/m², with a bare ionisation energy of 4.85 eV for MgAs₄ and O–Mg nearest across (its joined cell's furthest atom, of As, moved 0.73 Å)", "another pair of endings ties with the first, in this ranking or in the potential's alone, so its values could have come first"], "bonding": "shortest distance across 2.06 Å (O–Mg, the film's atom first); contacts within 1.17 times their covalent radii and 0.7 Å of both atoms' shortest: O–Mg 3.5 per nm² at 2.06–2.12 Å, Sc–As 2.3 per nm² at 2.92–3.11 Å, Y–As 1.2 per nm² at 3.09 Å", "structure": {"cell_A": [[5.401, 0.0, 0.0], [0.0, 15.846, 0.0], [0.0, 0.0, 60.48]], "symbols": "Mg As As As As Mg As As As As As As As As Mg Mg As As As As As As As As Mg Mg As As As As As As As As Mg Mg As As As As As As As As Mg Mg As As As As As As As As Mg Mg As As As As As As As As Mg Mg As As As As As As As As Mg Mg As As As As As As As As Mg As As As As Mg O O Y O Sc Sc O Y O O O O Y O Sc Sc O Y O O O O Y O Sc Sc O Y O O O O Y O Sc Sc O Y O O O O Y O Sc Sc O Y O O O O Y O Sc Sc O Y O O O O Y O Sc Sc O Y O O O O Y O Sc Sc O Y O O O O Y O Sc Sc O Y O O O O Y O Sc Sc O Y O O O O Y O Sc Sc O Y O O O O Y O Sc Sc O Y O O O O Y O Sc Sc O Y O O O O Y O Sc Sc O Y O O", "substrate_atoms": 90, "positions_from_the_learned_potential_A": [[4.22, 0.4, 7.42], [2.73, 2.51, 7.34], [3.22, 13.86, 7.83], [1.2, 1.0, 8.38], [5.0, 12.58, 8.91], [3.67, 3.81, 9.45], [2.4, 15.12, 9.74], [5.34, 1.95, 10.22], [3.64, 11.22, 10.4], [4.87, 5.98, 10.51], [0.6, 13.86, 10.74], [1.71, 3.22, 11.18], [0.04, 9.97, 11.18], [3.03, 7.2, 11.56], [4.37, 15.78, 11.71], [1.69, 11.91, 12.26], [0.29, 4.76, 12.44], [2.85, 1.95, 12.88], [4.45, 8.68, 12.97], [3.26, 13.86, 13.24], [2.16, 5.94, 13.47], [0.95, 0.75, 13.71], [2.58, 9.9, 13.89], [5.04, 12.63, 14.3], [3.77, 3.96, 14.42], [1.07, 7.92, 14.98], [2.34, 15.1, 15.1], [5.28, 1.98, 15.51], [3.65, 11.14, 15.69], [4.86, 5.94, 15.93], [0.54, 13.87, 16.17], [1.75, 3.22, 16.41], [0.12, 9.9, 16.59], [3.06, 7.18, 17.0], [4.33, 0.0, 17.12], [1.63, 11.88, 17.68], [0.36, 4.71, 17.8], [2.82, 1.98, 18.21], [4.45, 8.67, 18.39], [3.24, 13.86, 18.63], [2.16, 5.94, 18.87], [0.95, 0.75, 19.11], [2.58, 9.9, 19.29], [5.04, 12.63, 19.7], [3.77, 3.96, 19.82], [1.07, 7.92, 20.38], [2.34, 15.1, 20.5], [5.28, 1.98, 20.91], [3.65, 11.14, 21.09], [4.86, 5.94, 21.33], [0.54, 13.87, 21.57], [1.75, 3.22, 21.81], [0.12, 9.9, 21.99], [3.06, 7.18, 22.4], [4.33, 0.0, 22.52], [1.63, 11.88, 23.08], [0.36, 4.71, 23.2], [2.82, 1.98, 23.61], [4.45, 8.67, 23.79], [3.24, 13.86, 24.03], [2.16, 5.94, 24.27], [0.95, 0.75, 24.51], [2.58, 9.9, 24.69], [5.04, 12.63, 25.1], [3.77, 3.96, 25.22], [1.07, 7.92, 25.78], [2.34, 15.1, 25.91], [5.28, 1.98, 26.31], [3.65, 11.14, 26.49], [4.89, 5.9, 26.71], [0.55, 13.87, 26.96], [1.77, 3.19, 27.22], [0.15, 9.95, 27.31], [3.01, 7.08, 27.71], [4.4, 15.82, 28.0], [1.64, 11.99, 28.55], [0.35, 4.66, 28.63], [2.75, 1.92, 29.02], [4.4, 8.63, 28.96], [3.23, 13.9, 29.58], [2.23, 5.85, 29.64], [0.91, 0.79, 29.89], [2.66, 9.93, 29.91], [5.05, 12.61, 30.53], [1.02, 8.01, 30.62], [2.23, 15.24, 31.39], [3.87, 10.8, 31.79], [0.43, 13.95, 32.37], [5.37, 9.11, 32.69], [1.88, 11.77, 33.29], [4.44, 13.87, 53.14], [4.44, 1.71, 53.13], [3.81, 11.75, 52.46], [1.59, 15.72, 52.68], [0.86, 1.74, 52.28], [0.86, 13.85, 52.28], [0.52, 11.76, 52.13], [3.68, 15.72, 52.12], [2.59, 13.19, 51.18], [2.59, 10.32, 51.18], [0.01, 14.25, 50.54], [0.01, 1.34, 50.53], [1.18, 11.75, 49.86], [3.01, 15.72, 49.86], [3.69, 1.83, 49.49], [3.69, 13.75, 49.5], [4.4, 11.75, 49.25], [0.91, 15.72, 49.11], [2.07, 13.19, 48.35], [2.07, 10.32, 48.35], [4.75, 14.27, 47.74], [4.75, 1.32, 47.74], [3.62, 11.75, 47.0], [1.72, 15.72, 46.96], [1.03, 1.85, 46.64], [1.03, 13.74, 46.64], [0.33, 11.75, 46.31], [3.83, 15.71, 46.27], [2.71, 13.2, 45.54], [2.71, 10.31, 45.54], [0.0, 14.27, 44.88], [0.01, 1.32, 44.88], [1.13, 11.75, 44.14], [3.03, 15.71, 44.1], [3.73, 1.85, 43.78], [3.73, 13.73, 43.78], [4.42, 11.75, 43.45], [0.92, 15.72, 43.41], [2.05, 13.2, 42.68], [2.04, 10.31, 42.68], [4.75, 14.27, 42.02], [4.75, 1.32, 42.02], [3.62, 11.75, 41.29], [1.72, 15.72, 41.25], [1.03, 1.85, 40.92], [1.03, 13.74, 40.92], [0.33, 11.75, 40.6], [3.83, 15.71, 40.56], [2.71, 13.2, 39.82], [2.71, 10.31, 39.82], [5.39, 14.3, 39.19], [5.39, 1.33, 39.17], [1.15, 11.75, 38.47], [3.04, 15.72, 38.35], [3.76, 1.85, 38.03], [3.74, 13.75, 38.08], [4.42, 11.76, 37.79], [0.9, 15.74, 37.68], [2.01, 13.24, 37.05], [1.97, 10.24, 37.08], [4.76, 14.24, 36.28], [4.85, 1.22, 36.3], [3.79, 11.76, 35.62], [1.64, 15.68, 35.42], [1.22, 1.95, 35.26], [1.13, 13.66, 35.3], [0.45, 11.77, 34.86], [3.7, 15.71, 34.85], [2.85, 13.27, 34.33], [2.78, 10.27, 34.39], [4.44, 5.95, 53.14], [4.44, 9.64, 53.13], [3.81, 3.83, 52.46], [1.59, 7.79, 52.68], [0.86, 9.66, 52.28], [0.86, 5.93, 52.28], [0.52, 3.83, 52.13], [3.68, 7.79, 52.12], [2.59, 5.26, 51.18], [2.59, 2.4, 51.18], [0.01, 6.33, 50.54], [0.01, 9.26, 50.53], [1.18, 3.83, 49.86], [3.01, 7.79, 49.86], [3.69, 9.75, 49.49], [3.69, 5.83, 49.5], [4.4, 3.83, 49.25], [0.91, 7.79, 49.11], [2.07, 5.27, 48.35], [2.07, 2.4, 48.35], [4.75, 6.35, 47.74], [4.75, 9.24, 47.74], [3.62, 3.83, 47.0], [1.72, 7.79, 46.96], [1.03, 9.77, 46.64], [1.03, 5.81, 46.64], [0.33, 3.83, 46.31], [3.83, 7.79, 46.27], [2.71, 5.28, 45.54], [2.71, 2.38, 45.54], [0.0, 6.35, 44.88], [0.01, 9.24, 44.88], [1.13, 3.83, 44.14], [3.03, 7.79, 44.1], [3.73, 9.77, 43.78], [3.73, 5.81, 43.78], [4.42, 3.83, 43.45], [0.92, 7.79, 43.41], [2.05, 5.28, 42.68], [2.04, 2.38, 42.68], [4.75, 6.35, 42.02], [4.75, 9.24, 42.02], [3.62, 3.83, 41.29], [1.72, 7.79, 41.25], [1.03, 9.77, 40.92], [1.03, 5.81, 40.92], [0.33, 3.83, 40.6], [3.83, 7.79, 40.56], [2.71, 5.28, 39.82], [2.71, 2.38, 39.82], [5.39, 6.33, 39.18], [5.37, 9.21, 39.2], [1.14, 3.83, 38.46], [3.04, 7.78, 38.36], [3.72, 9.75, 38.08], [3.76, 5.8, 38.04], [4.43, 3.82, 37.65], [0.89, 7.79, 37.7], [2.02, 5.3, 37.02], [2.0, 2.31, 37.04], [4.85, 6.41, 36.33], [4.73, 9.27, 36.33], [3.8, 3.85, 35.38], [1.62, 7.82, 35.47], [1.08, 9.82, 35.28], [1.22, 5.72, 35.27], [0.49, 3.83, 34.87], [3.71, 7.8, 34.91], [3.01, 5.67, 34.4], [3.02, 2.0, 34.4]], "relaxed_positions_A": [[4.22, 0.4, 7.42], [2.73, 2.51, 7.34], [3.22, 13.86, 7.83], [1.2, 1.0, 8.38], [5.0, 12.58, 8.91], [3.67, 3.81, 9.45], [2.4, 15.12, 9.74], [5.34, 1.95, 10.22], [3.64, 11.22, 10.4], [4.87, 5.98, 10.51], [0.6, 13.86, 10.74], [1.71, 3.22, 11.18], [0.04, 9.97, 11.18], [3.03, 7.2, 11.56], [4.37, 15.78, 11.71], [1.69, 11.91, 12.26], [0.29, 4.76, 12.44], [2.85, 1.95, 12.88], [4.45, 8.68, 12.97], [3.26, 13.86, 13.24], [2.16, 5.94, 13.47], [0.95, 0.75, 13.71], [2.58, 9.9, 13.89], [5.04, 12.63, 14.3], [3.77, 3.96, 14.42], [1.07, 7.92, 14.98], [2.34, 15.1, 15.1], [5.28, 1.98, 15.51], [3.65, 11.14, 15.69], [4.86, 5.94, 15.93], [0.54, 13.87, 16.17], [1.75, 3.22, 16.41], [0.12, 9.9, 16.59], [3.06, 7.18, 17.0], [4.33, 0.0, 17.12], [1.63, 11.88, 17.68], [0.36, 4.71, 17.8], [2.82, 1.98, 18.21], [4.45, 8.67, 18.39], [3.24, 13.86, 18.63], [2.16, 5.94, 18.87], [0.95, 0.75, 19.11], [2.58, 9.9, 19.29], [5.04, 12.63, 19.7], [3.77, 3.96, 19.82], [1.07, 7.92, 20.38], [2.34, 15.1, 20.5], [5.28, 1.98, 20.91], [3.65, 11.14, 21.09], [4.86, 5.94, 21.33], [0.54, 13.87, 21.57], [1.75, 3.22, 21.81], [0.12, 9.9, 21.99], [3.06, 7.18, 22.4], [4.33, 0.0, 22.52], [1.63, 11.88, 23.08], [0.36, 4.71, 23.2], [2.82, 1.98, 23.61], [4.45, 8.67, 23.79], [3.24, 13.86, 24.03], [2.16, 5.94, 24.27], [0.95, 0.75, 24.51], [2.58, 9.9, 24.69], [5.04, 12.63, 25.1], [3.77, 3.96, 25.22], [1.07, 7.92, 25.78], [2.34, 15.1, 25.91], [5.28, 1.98, 26.31], [3.65, 11.14, 26.49], [4.89, 5.9, 26.73], [0.56, 13.85, 26.97], [1.73, 3.25, 27.21], [0.15, 9.93, 27.32], [3.02, 7.07, 27.76], [4.34, 15.79, 27.92], [1.67, 11.94, 28.51], [0.35, 4.68, 28.66], [2.8, 2.13, 29.14], [4.44, 8.62, 29.0], [3.28, 13.88, 29.52], [2.26, 5.81, 29.7], [1.18, 0.6, 29.64], [2.68, 9.92, 29.94], [5.11, 12.59, 30.54], [1.05, 7.98, 30.71], [2.35, 15.16, 31.38], [3.87, 10.83, 31.82], [0.45, 13.97, 32.35], [5.37, 9.16, 32.73], [1.88, 11.78, 33.34], [4.45, 13.89, 53.19], [4.45, 1.73, 53.19], [3.82, 11.77, 52.52], [1.6, 15.73, 52.74], [0.86, 1.75, 52.34], [0.86, 13.87, 52.34], [0.53, 11.77, 52.19], [3.68, 15.73, 52.18], [2.6, 13.2, 51.24], [2.6, 10.34, 51.24], [0.02, 14.26, 50.59], [0.02, 1.35, 50.59], [1.18, 11.77, 49.92], [3.02, 15.73, 49.92], [3.7, 1.85, 49.55], [3.69, 13.77, 49.55], [4.41, 11.77, 49.31], [0.91, 15.73, 49.16], [2.07, 13.21, 48.41], [2.07, 10.34, 48.41], [4.75, 14.29, 47.8], [4.75, 1.33, 47.8], [3.63, 11.77, 47.06], [1.73, 15.73, 47.02], [1.03, 1.87, 46.7], [1.03, 13.75, 46.7], [0.34, 11.77, 46.37], [3.84, 15.73, 46.33], [2.71, 13.22, 45.6], [2.71, 10.32, 45.59], [0.01, 14.29, 44.94], [0.01, 1.33, 44.94], [1.14, 11.77, 44.2], [3.04, 15.73, 44.16], [3.73, 1.87, 43.84], [3.73, 13.75, 43.84], [4.43, 11.77, 43.51], [0.93, 15.73, 43.47], [2.05, 13.22, 42.74], [2.05, 10.32, 42.74], [4.75, 14.29, 42.08], [4.75, 1.33, 42.08], [3.63, 11.77, 41.34], [1.73, 15.73, 41.3], [1.03, 1.87, 40.98], [1.03, 13.75, 40.98], [0.34, 11.77, 40.66], [3.84, 15.73, 40.62], [2.71, 13.22, 39.88], [2.71, 10.32, 39.88], [5.4, 14.32, 39.25], [5.39, 1.34, 39.24], [1.15, 11.76, 38.54], [3.05, 15.74, 38.41], [3.76, 1.88, 38.08], [3.75, 13.77, 38.14], [4.43, 11.77, 37.86], [0.91, 15.76, 37.75], [2.03, 13.24, 37.1], [1.97, 10.24, 37.15], [4.76, 14.25, 36.34], [4.85, 1.24, 36.36], [3.79, 11.79, 35.69], [1.63, 15.7, 35.49], [1.2, 1.97, 35.33], [1.13, 13.68, 35.37], [0.45, 11.79, 34.91], [3.69, 15.73, 34.92], [2.85, 13.3, 34.38], [2.78, 10.3, 34.45], [4.45, 5.96, 53.19], [4.45, 9.65, 53.19], [3.82, 3.85, 52.52], [1.6, 7.81, 52.74], [0.86, 9.68, 52.34], [0.86, 5.94, 52.34], [0.53, 3.85, 52.19], [3.68, 7.81, 52.18], [2.6, 5.28, 51.24], [2.6, 2.42, 51.24], [0.02, 6.34, 50.59], [0.02, 9.28, 50.59], [1.18, 3.85, 49.92], [3.02, 7.81, 49.92], [3.7, 9.77, 49.55], [3.69, 5.85, 49.55], [4.41, 3.85, 49.31], [0.91, 7.81, 49.16], [2.07, 5.28, 48.41], [2.07, 2.41, 48.41], [4.75, 6.36, 47.8], [4.75, 9.26, 47.8], [3.63, 3.85, 47.06], [1.73, 7.81, 47.02], [1.03, 9.79, 46.7], [1.03, 5.83, 46.7], [0.34, 3.85, 46.37], [3.84, 7.81, 46.33], [2.71, 5.29, 45.6], [2.71, 2.4, 45.59], [0.01, 6.36, 44.94], [0.01, 9.26, 44.94], [1.14, 3.85, 44.2], [3.04, 7.81, 44.16], [3.73, 9.79, 43.84], [3.73, 5.83, 43.84], [4.43, 3.85, 43.51], [0.93, 7.81, 43.47], [2.05, 5.29, 42.74], [2.05, 2.4, 42.74], [4.75, 6.36, 42.08], [4.75, 9.26, 42.08], [3.63, 3.85, 41.34], [1.73, 7.81, 41.3], [1.03, 9.79, 40.98], [1.03, 5.83, 40.98], [0.34, 3.85, 40.66], [3.84, 7.81, 40.62], [2.71, 5.29, 39.88], [2.71, 2.4, 39.88], [5.41, 6.34, 39.23], [5.38, 9.22, 39.27], [1.14, 3.85, 38.52], [3.05, 7.79, 38.41], [3.72, 9.77, 38.14], [3.77, 5.82, 38.09], [4.44, 3.84, 37.71], [0.9, 7.82, 37.75], [2.04, 5.31, 37.07], [2.0, 2.33, 37.1], [4.85, 6.42, 36.38], [4.73, 9.29, 36.38], [3.79, 3.88, 35.44], [1.61, 7.84, 35.52], [1.08, 9.85, 35.34], [1.21, 5.74, 35.32], [0.48, 3.85, 34.94], [3.7, 7.83, 34.96], [3.0, 5.7, 34.45], [3.01, 2.02, 34.47]], "largest_force_eV_per_A": 0.044}, "notes_on_the_results": {"warnings": ["Alone, the slab of MgAs₄ has states deep in its gap, as a face that isn't fully reconstructed does. Its bare levels, the dipole and the work may therefore be far from a real surface's, and so may the line-up where the crystals hardly bond."]}, "run_times": ["structure search with the learned potential PET-MAD and D3 (230 atoms): 695 s on 16 vCPUs (AMD EPYC).", "r²SCAN+rVV10 potentials and edges of a bulk crystal in our DFT code, 2 runs (20 atoms): 9 to 13 s each on 16 vCPUs (AMD EPYC).", "HSE06 band edges of a bulk crystal in our DFT code (20 atoms): 27 s on 16 vCPUs (AMD EPYC).", "HSE06 band edges of a bulk crystal in our DFT code (20 atoms): 14 s on 60 vCPUs (AMD EPYC).", "r²SCAN+rVV10 relaxation of a slab in our DFT code, 7 runs (90 to 230 atoms): 101 to 4,616 s each on 16 vCPUs (AMD EPYC, Intel Xeon).", "r²SCAN+rVV10 single point of a slab in our DFT code, 5 runs (90 to 230 atoms): 127 to 1,342 s each on 16 vCPUs (Intel Xeon)."]}